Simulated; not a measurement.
{"formula": "BaTiV2O8", "space_group": "C2/m", "property": "infrared spectrum", "method": {"name": "r²SCAN, from the harmonic vibrations at Γ and the Born charges", "program": "dft", "known_error": "In our tests of r²SCAN on 200 measured infrared and Raman lines of 41 crystals, half of the frequencies were within 1.6% and nine in ten within 7%, soft ones worst, but no intensity was compared with a measurement."}, "notes": ["By symmetry, the optical modes are 9Ag + 6Bg, seen in Raman spectra alone; and 7Au + 11Bu, seen in infrared spectra alone.", "Only a few kinds of bond are examined in naming a mode's motion, so it may also stretch others.", "The lines are at their harmonic, transverse frequencies. Stability away from Γ wasn't calculated. Intensities are areas, averaged over directions and for a mole of the formula as it's written. A relative one has the largest as 100, and is null where symmetry forbids the line. Brackets give the direction of the field that is absorbed. Only the main shares of the kinetic energy are given.", "The remaining notes are on the crystal's structure and ground state.", "In our tests on thirteen oxides of pentavalent V, the gap in r²SCAN was from 13% narrower than the measured one to 30% wider, and more often wider."], "caution": "Some of these results are doubtful; see the notes after them.", "values": {"infrared_active_lines": 18, "strongest_line_cm-1": 699, "its_intensity_km_per_mol": 3818, "total_intensity_km_per_mol": 18945, "highest_polar_longitudinal_frequency_cm-1": 987, "lines": [{"frequency_cm-1": 43, "symmetry": "Au (∥ b)", "relative_intensity": 0, "raman_active": false, "kinetic_energy": "Ba 56%, O 31%"}, {"frequency_cm-1": 61, "symmetry": "Bu (⊥ b)", "relative_intensity": 0, "raman_active": false, "kinetic_energy": "Ba 65%"}, {"frequency_cm-1": 110, "symmetry": "Bg", "relative_intensity": null, "raman_active": true, "kinetic_energy": "O 95%", "motion": "turns VO₄ groups"}, {"frequency_cm-1": 115, "symmetry": "Bu (⊥ b)", "relative_intensity": 5, "raman_active": false, "kinetic_energy": "Ba 43%, O 41%"}, {"frequency_cm-1": 121, "symmetry": "Ag", "relative_intensity": null, "raman_active": true, "kinetic_energy": "O 64%, V 36%", "motion": "shifts VO₄ groups"}, {"frequency_cm-1": 129, "symmetry": "Au (∥ b)", "relative_intensity": 5, "raman_active": false, "kinetic_energy": "O 73%, Ti 20%", "motion": "turns VO₄ groups"}, {"frequency_cm-1": 159, "symmetry": "Bg", "relative_intensity": null, "raman_active": true, "kinetic_energy": "O 67%, V 33%", "motion": "shifts VO₄ groups"}, {"frequency_cm-1": 173, "symmetry": "Bu (⊥ b)", "relative_intensity": 3, "raman_active": false, "kinetic_energy": "O 65%, Ba 23%", "motion": "turns VO₄ groups"}, {"frequency_cm-1": 187, "symmetry": "Ag", "relative_intensity": null, "raman_active": true, "kinetic_energy": "O 62%, V 38%", "motion": "shifts VO₄ groups"}, {"frequency_cm-1": 209, "symmetry": "Au (∥ b)", "relative_intensity": 6, "raman_active": false, "kinetic_energy": "O 94%", "motion": "turns VO₄ groups"}, {"frequency_cm-1": 222, "symmetry": "Bg", "relative_intensity": null, "raman_active": true, "kinetic_energy": "O 98%", "motion": "turns VO₄ groups"}, {"frequency_cm-1": 223, "symmetry": "Bu (⊥ b)", "relative_intensity": 56, "raman_active": false, "kinetic_energy": "Ti 70%, O 21%"}, {"frequency_cm-1": 251, "symmetry": "Au (∥ b)", "relative_intensity": 66, "raman_active": false, "kinetic_energy": "Ti 53%, O 45%"}, {"frequency_cm-1": 306, "symmetry": "Au (∥ b)", "relative_intensity": 6, "raman_active": false, "kinetic_energy": "O 85%", "motion": "bends VO₄ groups"}, {"frequency_cm-1": 318, "symmetry": "Ag", "relative_intensity": null, "raman_active": true, "kinetic_energy": "O 68%, V 32%"}, {"frequency_cm-1": 320, "symmetry": "Bu (⊥ b)", "relative_intensity": 5, "raman_active": false, "kinetic_energy": "O 88%", "motion": "bends VO₄ groups"}, {"frequency_cm-1": 355, "symmetry": "Bu (⊥ b)", "relative_intensity": 12, "raman_active": false, "kinetic_energy": "O 80%, V 18%", "motion": "bends VO₄ groups"}, {"frequency_cm-1": 368, "symmetry": "Ag", "relative_intensity": null, "raman_active": true, "kinetic_energy": "O 78%, V 22%", "motion": "bends VO₄ groups"}, {"frequency_cm-1": 381, "symmetry": "Bg", "relative_intensity": null, "raman_active": true, "kinetic_energy": "O 93%", "motion": "bends VO₄ groups"}, {"frequency_cm-1": 384, "symmetry": "Ag", "relative_intensity": null, "raman_active": true, "kinetic_energy": "O 96%", "motion": "bends VO₄ groups"}, {"frequency_cm-1": 385, "symmetry": "Bu (⊥ b)", "relative_intensity": 28, "raman_active": false, "kinetic_energy": "O 45%, Ti 39%, V 16%", "motion": "stretches Ti–O"}, {"frequency_cm-1": 417, "symmetry": "Bg", "relative_intensity": null, "raman_active": true, "kinetic_energy": "O 81%, V 19%", "motion": "bends VO₄ groups"}, {"frequency_cm-1": 420, "symmetry": "Au (∥ b)", "relative_intensity": 14, "raman_active": false, "kinetic_energy": "O 87%", "motion": "bends VO₄ groups"}, {"frequency_cm-1": 439, "symmetry": "Bu (⊥ b)", "relative_intensity": 25, "raman_active": false, "kinetic_energy": "O 60%, Ti 37%", "motion": "stretches Ti–O"}, {"frequency_cm-1": 446, "symmetry": "Ag", "relative_intensity": null, "raman_active": true, "kinetic_energy": "O 95%", "motion": "bends VO₄ groups"}, {"frequency_cm-1": 699, "symmetry": "Au (∥ b)", "relative_intensity": 100, "raman_active": false, "kinetic_energy": "O 55%, V 41%", "motion": "stretches V–O antisymmetrically"}, {"frequency_cm-1": 705, "symmetry": "Bg", "relative_intensity": null, "raman_active": true, "kinetic_energy": "O 66%, V 34%", "motion": "stretches V–O antisymmetrically"}, {"frequency_cm-1": 741, "symmetry": "Bu (⊥ b)", "relative_intensity": 83, "raman_active": false, "kinetic_energy": "O 61%, V 34%", "motion": "stretches V–O antisymmetrically"}, {"frequency_cm-1": 752, "symmetry": "Ag", "relative_intensity": null, "raman_active": true, "kinetic_energy": "O 68%, V 32%", "motion": "stretches V–O antisymmetrically"}, {"frequency_cm-1": 840, "symmetry": "Bu (⊥ b)", "relative_intensity": 70, "raman_active": false, "kinetic_energy": "O 71%, V 28%", "motion": "stretches V–O antisymmetrically"}, {"frequency_cm-1": 927, "symmetry": "Bu (⊥ b)", "relative_intensity": 11, "raman_active": false, "kinetic_energy": "O 91%", "motion": "stretches V–O"}, {"frequency_cm-1": 937, "symmetry": "Ag", "relative_intensity": null, "raman_active": true, "kinetic_energy": "O 92%", "motion": "stretches V–O"}, {"frequency_cm-1": 964, "symmetry": "Ag", "relative_intensity": null, "raman_active": true, "kinetic_energy": "O 77%, V 23%", "motion": "stretches V–O antisymmetrically"}]}, "structure": {"cell": {"a": 8.729, "b": 5.576, "c": 7.579, "beta": 93.56}, "sites": [["Ba", "2a", 0, 0, 0], ["Ti", "2c", 0, 0, 0.5], ["V", "4i", 0.369, 0, 0.7093], ["O", "4i", 0.2172, 0, 0.5583], ["O", "4i", 0.3131, 0, 0.9141], ["O", "8j", 0.0224, 0.2419, 0.3158]], "relaxed_in": "r²SCAN", "starting_structure": "a guess, made by putting other elements into another crystal's structure, and relaxing or resizing it with learned potentials"}, "ground_state": {"method": "r²SCAN", "program": "dft", "energy_above_hull_meV_per_atom": 0, "magnetic_order": "none"}, "notes_on_the_results": {"notes": ["The second strongest line, at 741 cm⁻¹, is 83% as strong as the strongest, so a small error could make them change places.", "The Born charges, as means over directions and each element's atoms, are 2.85 for Ba, 7.00 for Ti, 4.34 for V and −2.32 for O. A line's dipole needn't follow from the mean Born charges, since their principal values run from 2.41 to 3.61 for Ba, from 5.25 to 7.91 for Ti and from −5.70 to −0.73 for O."]}, "run_times": {"this_property": ["r²SCAN DFPT Γ-point phonons, permittivity and Born charges with their ground state (12 atoms, 84 k-points, further k-points of its own for the field's response): 53 s on 16 vCPUs (Intel Xeon)."]}}